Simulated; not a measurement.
{"subject": "Segregation of N to the Σ3 (112)[1-10] symmetric tilt boundary of Mo (bcc)", "series": ["Guests at the Σ3 (112)[1-10] symmetric tilt boundary of Mo (bcc), in which the guest changes", "N at the grain boundaries of Mo (bcc), in which the boundary changes", "N at the Σ3 (112)[1-10] symmetric tilt boundary of bcc metals, in which the host changes"], "method": "Plane-wave PAW r²SCAN, at a cutoff of 510 eV, with no spin–orbit coupling, zero-point energy or entropy. The periodic cell has 120 sites and one guest for every 0.73 nm² of the boundary, 8.9 Å from its images. Its size is fixed, and its second boundary, whose atoms are held, is 12.9 Å away. The learned potential PET-MAD proposed forms at the boundary from 42 starts. r²SCAN relaxed 7 of those forms, mostly the likeliest to be lowest. The perfect crystal, in a cell of 128 sites, was searched likewise. The starts had the guest both on sites and in holes, and an atom that it replaces goes to the perfect crystal. A guest beside a vacancy wasn't tried, and a large one may lie lower there. Relaxations ran to 0.015 eV/Å, looser than the program's default, on 6 k-points with a Gaussian smearing of 0.25 eV. Each energy is a single point on 30 k-points, at a smearing of 0.15 eV, with a search for lower electronic states, extrapolated to no smearing. In those the program solves a few k-points and interpolates to the rest, which isn't its default, and the search's trials take a coarser mesh. The other cells' meshes are about as dense. The other methods are such single points on r²SCAN's lowest structures, scaled to their own volume of Mo: PBEsol (480 eV, lengths × 0.9932) and RPBE (480 eV, lengths × 1.008). Neighbours are an element's atoms up to 1.25 times as far as its nearest. A segregation energy is a form's energy less that of the guest's lowest form in the perfect crystal, so a negative one means that the boundary binds it. Whether the guest would dissolve or precipitate isn't tested.", "known_errors": "In our tests on 14 cases in metals, twice the area moved the lowest segregation energy by 0.04 eV on average (6% of the mean size, and at most 0.20 eV), and the change in the work of separation by 0.05 eV on average (5% of the mean size, and at most 0.39 eV). Harder searches on other potentials found a form over 0.05 eV lower, in the bulk or at the boundary, in none of 40 random cases, and on the faces in 1 of 40.", "lab_check": "This sort missed its lab check, of segregation energies in metals. Differences between guests' enthalpies in one metal were off by 0.43 eV, or 139% of their measured size. The median of three of our higher-energy boundaries stood for a polycrystal. Ours is the lowest site's energy at 0 K, while a measurement is made hot, and averages over many sites.", "clean_boundary": {"method": "r²SCAN", "crystal": "bcc", "sigma": 3, "disorientation_deg": 60.0, "energy_J_m2": 0.627, "excess_volume_A": 0.07, "work_of_separation_J_m2": 5.64, "roomiest_hole_radius_A": 1.95, "roomiest_hole_radius_in_the_bulk_A": 1.76, "repeat_in_coincidence_cells": 1, "found_by": "A search of 3,682 trials on interatomic potentials, ranked by the learned PET-MAD, varied the grains' slide, the boundary's number of atoms and its repeat, at the crystal's composition. r²SCAN relaxed the lowest candidates, and this is the lowest of those that ended soundly, or the simplest that ties with it."}, "in_the_perfect_crystal": [{"form": "interstitial", "r²SCAN": {"nearest_site_of_the_clean_cell_A": 1.58, "guest_to_neighbours_A": {"Mo": [1.93, 1.93, 2.19, 2.19, 2.19, 2.19]}, "guest_Voronoi_volume_A3": 9.2, "largest_move_of_the_host_A": 0.35, "guest_Bader_charge_e": -1.54}}, {"form": "in place of Mo", "r²SCAN": {"site_without_the_guest": {"neighbours": "14 Mo at a mean 2.91 Å", "Voronoi_volume_A3": 15.6}, "guest_off_that_site_A": 1.37, "guest_to_neighbours_A": {"Mo": [2.03, 2.12, 2.12, 2.12, 2.12]}, "guest_Voronoi_volume_A3": 12.8, "largest_move_of_the_host_A": 0.25, "guest_Bader_charge_e": -1.41, "above_the_lowest_eV": 1.05}}], "at_the_boundary": [{"form": "interstitial, on the plane", "such_places_per_nm2": 8.22, "r²SCAN": {"nearest_site_of_the_clean_cell_A": 1.85, "guest_to_neighbours_A": {"Mo": [2.02, 2.02, 2.07, 2.07, 2.19, 2.2]}, "guest_Voronoi_volume_A3": 9.2, "largest_move_of_the_host_A": 0.17, "guest_Bader_charge_e": -1.55, "segregation_energy_eV": -1.46}}, {"form": "interstitial, 1.3 Å from the plane", "such_places_per_nm2": 16.45, "r²SCAN": {"nearest_site_of_the_clean_cell_A": 1.59, "guest_to_neighbours_A": {"Mo": [1.96, 1.97, 2.12, 2.17, 2.17, 2.19]}, "guest_Voronoi_volume_A3": 9.2, "largest_move_of_the_host_A": 0.38, "guest_Bader_charge_e": -1.55, "segregation_energy_eV": -0.85}}, {"form": "interstitial, 1.9 Å from the plane", "such_places_per_nm2": 32.9, "r²SCAN": {"nearest_site_of_the_clean_cell_A": 1.44, "guest_to_neighbours_A": {"Mo": [1.94, 1.96, 2.12, 2.2, 2.2, 2.23]}, "guest_Voronoi_volume_A3": 9.4, "largest_move_of_the_host_A": 0.53, "guest_Bader_charge_e": -1.54, "segregation_energy_eV": -0.59}}, {"form": "interstitial, 0.7 Å from the plane", "such_places_per_nm2": 32.9, "r²SCAN": {"nearest_site_of_the_clean_cell_A": 1.54, "guest_to_neighbours_A": {"Mo": [1.93, 1.95, 2.12, 2.18, 2.28, 2.33]}, "guest_Voronoi_volume_A3": 9.7, "largest_move_of_the_host_A": 0.4, "guest_Bader_charge_e": -1.52, "segregation_energy_eV": -0.44}}, {"form": "interstitial, 2.5 Å from the plane", "such_places_per_nm2": 16.45, "r²SCAN": {"nearest_site_of_the_clean_cell_A": 1.44, "guest_to_neighbours_A": {"Mo": [1.96, 1.97, 2.14, 2.17, 2.17, 2.2]}, "guest_Voronoi_volume_A3": 9.3, "largest_move_of_the_host_A": 0.52, "guest_Bader_charge_e": -1.55, "segregation_energy_eV": -0.43}}, {"form": "interstitial, 3.9 Å from the plane", "such_places_per_nm2": 16.45, "r²SCAN": {"nearest_site_of_the_clean_cell_A": 1.52, "guest_to_neighbours_A": {"Mo": [1.94, 1.95, 2.17, 2.18, 2.18, 2.18]}, "guest_Voronoi_volume_A3": 9.2, "largest_move_of_the_host_A": 0.42, "guest_Bader_charge_e": -1.55, "segregation_energy_eV": -0.26}}], "lowest_form": {"segregation_energy_eV": {"r²SCAN": -1.46, "PBEsol": -1.44, "RPBE": -1.34}, "agreement": "The methods agree on the sign. In r²SCAN, PBEsol and RPBE the boundary binds the guest. They span 0.12 eV, or 8% of the largest."}, "cohesion": {"method": "The cell is parted at the weakest cut that was found for the clean boundary (others may be as weak) by 13 Å of vacuum, with a dipole correction, and relaxed. The change in the work of separation is the guest's energy on the faces less that in its lowest form at the boundary (Rice and Wang's measure), so a positive one strengthens it and a negative one embrittles it. This is ideal brittle parting, with no plasticity, and it matters only as far as the guest gathers there. r²SCAN relaxed 5 of the potential's forms on the faces.", "lab_check": "This sort passed its lab check, of the sign of a guest's effect on cohesion in metals. Most of those measurements are loose, and the size of the change is unchecked.", "with_the_guest_in_its_lowest_form_on_or_just_under_either_face": {"form": "added, 0.7 Å beyond the outermost plane of a face", "r²SCAN": {"guest_to_neighbours_A": {"Mo": [1.94, 1.95, 2.06]}, "largest_move_of_the_host_A": 0.23, "guest_Bader_charge_e": -1.28, "change_in_work_function_eV": 0.14, "segregation_energy_eV": -2.08}, "change_in_work_of_separation_eV_per_guest": {"r²SCAN": -0.62, "PBEsol": -0.51, "RPBE": -0.75}, "at_this_coverage": {"r²SCAN": {"J_m2": -0.14, "percent_of_the_clean_work": -2.4}}, "agreement": "The methods agree on the sign. In r²SCAN, PBEsol and RPBE it lowers the work of separation of the boundary. They span 0.24 eV, or 32% of the largest."}, "with_the_guest_left_where_that_cut_finds_it": {"form": "added, 0.4 Å beyond the outermost plane of a face", "r²SCAN": {"guest_to_neighbours_A": {"Mo": [2.07, 2.07, 2.1, 2.1]}, "largest_move_of_the_host_A": 0.22, "guest_Bader_charge_e": -1.35, "change_in_work_function_eV": 0.06, "segregation_energy_eV": -1.92}, "change_in_work_of_separation_eV_per_guest": {"r²SCAN": -0.46, "PBEsol": -0.43, "RPBE": -0.55}, "at_this_coverage": {"r²SCAN": {"J_m2": -0.1, "percent_of_the_clean_work": -1.8}}, "agreement": "The methods agree on the sign. In r²SCAN, PBEsol and RPBE it lowers the work of this parting, which isn't the easiest. They span 0.12 eV, or 22% of the largest."}}, "structure": {"about": "The lowest form at the boundary, relaxed in r²SCAN, in Å, from the guest outwards. The boundary is normal to z.", "cell": [[8.912, 0.0, 0.0], [4.456, 8.186, 0.0], [0.0, 0.0, 25.87]], "atoms": "N 0.00 0.00 0.00; Mo 0.00 1.38 1.48; Mo 0.00 1.38 -1.47; Mo 0.00 -1.52 -1.40; Mo 0.00 -1.53 1.40; Mo -2.18 0.25 0.00; Mo 2.18 0.26 0.00; Mo -2.25 -2.47 0.00; Mo 2.25 -2.47 0.00; Mo -2.23 -0.58 2.64; Mo -2.23 -0.58 -2.64; Mo 2.24 -0.58 2.63; Mo 2.24 -0.58 -2.64; Mo -2.22 3.03 0.00; Mo 2.23 3.03 0.00; Mo 0.00 0.33 3.91; Mo 0.00 0.34 -3.91; Mo -2.23 2.16 2.63; Mo -2.23 2.16 -2.63; Mo 2.24 2.16 2.63; Mo 2.24 2.16 -2.63; Mo 0.00 4.01 1.38; Mo 0.00 4.02 -1.38; Mo 0.00 -2.40 3.93; Mo 0.00 -2.40 -3.93; Mo -2.22 -3.31 -2.62; Mo 2.23 -3.31 -2.62; Mo -2.23 -3.31 2.62; Mo 2.23 -3.31 2.62; Mo 4.46 1.22 1.34; Mo 4.46 1.23 -1.34; Mo -4.45 -1.46 -1.36; Mo -4.45 -1.47 1.36; Mo 0.00 3.09 3.94; Mo 0.00 3.10 -3.94; Mo -2.22 1.25 5.19; Mo -2.22 1.26 -5.20; Mo 2.23 1.25 5.19; Mo 2.23 1.26 -5.20; Mo -2.22 -1.48 5.19; Mo -2.22 -1.47 -5.20; Mo 2.23 -1.48 5.19; Mo 2.23 -1.48 -5.20; Mo 4.46 0.34 3.91; Mo 4.46 0.35 -3.91; Mo 4.46 3.95 1.36; Mo 4.46 3.96 -1.36; Mo -4.45 -2.37 -3.91; Mo -4.45 -2.38 3.91; Mo 0.01 -0.57 6.49; Mo 0.01 -0.57 -6.49; Mo 4.46 3.07 3.91; Mo 4.46 3.08 -3.91; Mo 0.00 2.16 6.48; Mo 0.00 2.16 -6.48; Mo -2.22 3.98 5.19; Mo 2.23 3.98 5.19; Mo -2.22 3.98 -5.20; Mo 2.23 3.98 -5.20; Mo 0.00 -3.30 6.48; Mo 0.01 -3.29 -6.49; Mo -4.45 -0.57 6.48; Mo -4.45 -0.56 -6.48; Mo -2.22 0.34 7.77; Mo -2.22 0.34 -7.77; Mo 2.23 0.34 7.77; Mo 2.23 0.34 -7.77; Mo 4.46 2.16 6.48; Mo 4.46 2.16 -6.48; Mo -2.22 -2.39 7.77; Mo -2.22 -2.39 -7.77; Mo 2.23 -2.39 7.77; Mo 2.23 -2.39 -7.77; Mo -4.45 -3.29 6.48; Mo -4.45 -3.29 -6.49; Mo -2.22 3.07 7.77; Mo -2.22 3.07 -7.77; Mo 2.23 3.07 7.77; Mo 2.23 3.07 -7.77; Mo 0.01 1.25 9.05; Mo 0.01 1.25 -9.05; Mo 0.01 -1.48 9.04; Mo 0.01 -1.48 -9.05; Mo 0.01 3.97 9.04; Mo 0.01 3.98 -9.05; Mo 4.46 1.25 9.04; Mo 4.46 1.25 -9.04; Mo -4.45 -1.48 9.05; Mo -4.45 -1.48 -9.05; Mo -2.22 -0.56 10.33; Mo -2.22 -0.55 -10.33; Mo 2.24 -0.56 10.33; Mo 2.24 -0.56 -10.33; Mo -2.22 2.17 10.33; Mo 2.24 2.17 10.33; Mo -2.22 2.17 -10.33; Mo 2.24 2.17 -10.33; Mo 4.46 3.97 9.04; Mo 4.46 3.98 -9.05; Mo -2.22 -3.28 10.33; Mo -2.22 -3.28 -10.33; Mo 2.24 -3.28 10.33; Mo 2.24 -3.28 -10.33; Mo 0.01 0.34 11.58; Mo 0.01 0.34 -11.58; Mo 0.01 -2.38 11.58; Mo 0.01 -2.38 -11.58; Mo 0.01 3.07 11.58; Mo 0.01 3.07 -11.58; Mo 4.47 0.34 11.58; Mo 4.47 0.34 -11.58; Mo -4.45 -2.38 11.58; Mo -4.45 -2.38 -11.58; Mo 4.47 3.07 11.58; Mo 4.47 3.07 -11.58; Mo -2.22 1.27 12.93; Mo 2.24 1.27 12.93; Mo -2.22 -1.46 12.93; Mo 2.24 -1.46 12.93; Mo -2.22 4.00 12.93; Mo 2.24 4.00 12.93"}, "run_times": ["relaxations with the learned potential PET-MAD, which propose the guest's sites, 3 runs (120 to 128 atoms): 62 to 180 s each on 16 vCPUs (AMD EPYC).", "r²SCAN relaxation, 14 runs (120 to 129 atoms): 151 to 783 s each on 8 vCPUs (AMD EPYC).", "r²SCAN single point, with a search for lower electronic states, in the DFT code, 7 runs (120 to 129 atoms): 35 to 83 s each on one H200.", "PBEsol stresses of the perfect crystal, for its lattice, in the DFT code (1 atoms): 5 s on 16 vCPUs (AMD EPYC).", "PBEsol single point, with a search for lower electronic states, in the DFT code, 2 runs (128 to 129 atoms): 269 to 284 s each on 16 vCPUs (AMD EPYC).", "RPBE stresses of the perfect crystal, for its lattice, in the DFT code (1 atoms): 4 s on 16 vCPUs (AMD EPYC).", "RPBE single point, with a search for lower electronic states, in the DFT code, 2 runs (128 to 129 atoms): 164 to 181 s each on 16 vCPUs (AMD EPYC).", "r²SCAN single point, with a search for lower electronic states, in the DFT code, 6 runs (121 atoms): 43 to 98 s each on one H100.", "PBEsol single point, with a search for lower electronic states, in the DFT code, 3 runs (120 to 121 atoms): 24 to 36 s each on one H200.", "PBEsol single point, with a search for lower electronic states, in the DFT code, 2 runs (120 to 121 atoms): 29 to 39 s each on one H100.", "RPBE single point, with a search for lower electronic states, in the DFT code, 3 runs (120 to 121 atoms): 26 to 39 s each on one H200.", "RPBE single point, with a search for lower electronic states, in the DFT code, 2 runs (120 to 121 atoms): 26 to 40 s each on one H100.", "r²SCAN relaxation, 4 runs (120 to 121 atoms): 13 to 30 s each on one H200.", "r²SCAN relaxation, 3 runs (120 to 121 atoms): 19 to 23 s each on one H100."]}